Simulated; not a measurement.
{"formula": "Pd3Sb", "space_group": "I4/mmm", "property": "orbital make-up of the electronic states", "method": {"name": "r²SCAN, with Löwdin's projections of the states", "program": "our DFT code", "known_error": "In our tests on 61 crystals, our DFT code and VASP agreed within 0.05 eV on a centre and 1 point on a share nine times in ten, but another choice of orbitals often changes a share by 10 to 60% of itself, and typically moves a centre by 0.1 eV, or by 0.3 for an early metal's d and 0.7 for a metal's p."}, "notes": ["Our DFT code projects the states on free atoms' orbitals, made orthogonal by Löwdin's method, and our own script averages over energy, so counts and shares are approximate.", "A shell's centre is the mean energy of the middle 80% of its filled states, over all its element's atoms, and its marks are the means around their 10% and 90% points. Its count includes its share of the bonds, so a formally empty shell has one too.", "Energies are from the Fermi level, and states are counted down to −12 eV, or −17 for Sb 5s and Sb 5p. A shell may have gaps between its marks, so its centre is a mean and needn't be a level. Weight in a distant band can pull a mark far out, and the centre too.", "Densities of states are of both spins, and are converged to about 5%, except beside narrow peaks and in dips. Those at the Fermi level are averaged over about 0.1 eV, so beside a steep edge they take in its tail.", "The rest of the states lies in shells that aren't named, such as most elements' outer s, or in no orbital, as between the atoms. Most metals' empty p shells aren't projected on, so their neighbours' counts and shares take in part of that weight.", "These states are calculated without spin–orbit coupling, which would split Sb 5p."], "values": {"filled_shells": {"Pd 4d": {"electrons_per_atom": 9.4, "centre_eV": -2.86, "lower_mark_eV": -5.0, "upper_mark_eV": -1.0}, "Sb 5s": {"electrons_per_atom": 1.6, "centre_eV": -9.86, "lower_mark_eV": -11.4, "upper_mark_eV": -1.7}, "Sb 5p": {"electrons_per_atom": 3.1, "centre_eV": -4.66, "lower_mark_eV": -6.3, "upper_mark_eV": -1.1}}, "states_at_the_fermi_level_per_eV_per_atom": 0.26, "mean_states_per_eV_per_atom_in_ranges_from_the_fermi_level": {"−1.5 to 0 eV": 0.94, "−0.3 to 0 eV": 0.38, "0 to 0.3 eV": 0.26, "0 to 1.5 eV": 0.4}, "shares_at_the_fermi_level_percent": {"Pd 4d": 51, "Sb 5p": 23, "Sb 5s": 6, "the rest": 20}, "states_at_the_fermi_level_per_eV_per_atom_of_its_element": {"Pd 4d": 0.17, "Sb 5s": 0.066, "Sb 5p": 0.24}}, "structure": {"cell": {"a": 3.99, "c": 16.344}, "sites": [["Pd", "4c", 0, 0.5, 0], ["Pd", "4d", 0, 0.5, 0.25], ["Pd", "4e", 0, 0, 0.1198], ["Sb", "4e", 0, 0, 0.3692]], "relaxed_in": "r²SCAN", "starting_structure": "a guess, made by putting other elements into another crystal's structure, and relaxing or resizing it with learned potentials"}, "ground_state": {"method": "r²SCAN", "program": "our DFT code", "energy_above_hull_meV_per_atom": 46, "magnetic_order": "none"}, "notes_on_the_results": {"notes": ["Within 1.5 eV of the Fermi level the density of states, per eV and atom and averaged over about 0.1 eV, is highest (1.84) at the lower end of that range. Within 1.5 eV of the Fermi level it is lowest (0.24) at +0.10 eV.", "The remaining notes are on the crystal's structure and ground state.", "Another structure of this formula, one built by analogy with a form of Pd₃Bi, in space group Pmma, lies 6 meV per atom below the crystal."]}, "run_times": {"this_property": ["Our DFT code, r²SCAN single point with density of states (8 atoms, 9×9×9 k-mesh, 17×17×17 k-mesh for the density of states): 33 s on 16 vCPUs (Intel Xeon)."]}}